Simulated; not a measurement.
{"material": "Fm-3m KH(110) on P31c Si₃N₄(10-10)", "family": "junctions of semiconductors and insulators", "design": {"substrate": "Si3N4 P31c", "film": "KH", "fit": 1}, "method": "One abrupt interface between two stoichiometric slabs in vacuum, at 0 K, with the film strained to the substrate. Indices are on the axes of each space group's standard setting. Each crystal was relaxed beforehand in r²SCAN+rVV10 in VASP. The learned potential PET-MAD ranked its faces and endings, and with D3 chose the arrangement, and but for magnetic metals and some other magnets set the film's thinning and inner displacements and each slab's far face, which DFT holds as they are. r²SCAN+rVV10 in our DFT code (PAW, 480 eV, dipole correction) relaxed up to 6 Å on each side of the interface, and the same atoms of each slab alone, for up to three pairs of endings. The values are those of the pair with the highest work of separation less the cost of its two cuts, which is the potential's less what the bare slabs gain in DFT. Band edges are those of the unstrained bulk crystals in HSE06, plus any spin–orbit shift from r²SCAN in VASP, lined up by the atoms' potentials in each slab's middle, and followed to the interface along any field there.", "check_against_measurements": {"summary": "The valence offsets were compared with published measurements on 103 pairs, whatever face was measured, and the conduction offsets on 40, many of them derived from measured gaps. They were 0.91 and 0.93 eV off (root mean square). Half of the valence offsets were within 0.38 eV, but 19 missed by over 1 eV, and the worst by 3.9 eV. Sorted afterwards, those with a face that is said to be made neutral by a partly filled plane, or with a warning of a field, did no better than predicting no change, and those with a gap of over 6 eV were about 1.2 eV off. The work and the dipole are unchecked. About a fifth of the library was added after this comparison: most of its magnets, ordered alloys and semimetals, every crystal of over 24 atoms, and those with Pr, Nd or a noble gas.", "properties": {"valence offset": {"bar": "missed, with a mean error in a change of 0.92 eV, against a bar of 0.35 and 1.76 for predicting no change", "least_change_taken_as_resolved": "0.95 eV"}, "conduction offset": {"bar": "missed, with a mean error in a change of 0.70 eV, against a bar of 0.35 and 1.42 for predicting no change", "least_change_taken_as_resolved": "0.95 eV"}}}, "known_limit": "Our DFT code often warns that a k-mesh, which is shifted off Γ, lacks the crystal's symmetry. For 107 bulk crystals with that warning, the HSE06 gaps were within 0.1 eV of VASP's. Its effect on the slabs is untested.", "warnings": ["Only those faces of Si₃N₄ that have small cells were tried, so it may have one of lower energy.", "Nothing tests how far the two crystals would react in time, or whether this interface could be grown. Other faces, endings or oxygen contents can give very different values."], "caution": "Some of these results are doubtful; see the notes after them.", "substrate": {"formula": "Si3N4", "space_group": "P31c", "lattice_lengths_A": [7.744, 7.744, 5.614], "face": "(10-10)", "cells_in_the_ending": 1, "outer_planes_before_relaxing": "Si, SiN at 0.7 Å, N₄ at 1.2 Å, Si at 1.7 Å (the cut goes through a plane of Si₂, and leaves it partly filled, with Si)", "on_the_relaxed_bare_face": "each element's outermost atom lies at a depth of 0.0 Å for Si and 0.1 Å for N", "hse06_gap_eV": 6.14, "r2scan_rvv10_gap_without_spin_orbit_coupling_eV": 5.31, "spin_orbit_coupling_included": false, "bare_ionisation_energy_eV": 6.66, "bare_electron_affinity_eV": 0.52}, "film": {"formula": "KH", "space_group": "Fm-3m", "lattice_lengths_A": [5.623, 5.623, 5.623], "face": "(110)", "cells_in_the_ending": 1, "outer_planes_before_relaxing": "KH, KH at 2.0 Å", "on_the_relaxed_bare_face": "each element's outermost atom lies at a depth of 0.0 Å for K and 0.1 Å for H", "note": "The lattice lengths are the unstrained crystal's, and the bare levels the strained film's.", "hse06_gap_eV": 4.51, "r2scan_rvv10_gap_without_spin_orbit_coupling_eV": 3.82, "spin_orbit_coupling_included": false, "bare_ionisation_energy_eV": 4.35, "bare_electron_affinity_eV": -0.16}, "fit": "2 cells of KH(110) on 1 of Si₃N₄(10-10), with [001] along [0001], in 43.5 Å² and 124 atoms; the film is strained by −0.2% and −2.6% in the plane and +1.2% along its normal", "values": {"valence_offset_eV": 1.04, "conduction_offset_eV": -0.6, "work_of_separation_J_per_m2": 2.07, "shortest_distance_across_A": 1.47, "interface_dipole_eV": -1.27, "alignment": "straddling (type I), with the lower conduction edge in KH and the higher valence edge in KH"}, "standard_errors": {}, "definitions": {"valence_offset_eV": "The film's valence edge less the substrate's.", "conduction_offset_eV": "The film's conduction edge less the substrate's.", "work_of_separation_J_per_m2": "The energy to part the interface into two relaxed slabs, with the film still strained.", "shortest_distance_across_A": "The shortest distance between an atom of the substrate and one of the film.", "interface_dipole_eV": "How far joining raises the film's levels against the substrate's, from where a common vacuum level puts them."}, "search": ["the learned potential PET-MAD, with D3's dispersion, relaxed 32 placings of 2 pairs of endings, and has a work of separation of 2.03 J/m² for this one", "Si₃N₄ ends, before relaxing and in one cell of its face, in Si, SiN at 0.7 Å, N₄ at 1.2 Å, Si at 1.7 Å (the cut goes through a plane of Si₂, and leaves it partly filled, with Si)", "KH ends, before relaxing and in one cell of its face, in KH, KH at 2.0 Å"], "other_endings": ["in the same DFT with Si₃N₄ ending in N₂, Si₂N at 0.5 Å, Si at 1.1 Å, Si at 1.7 Å (the cut goes through a plane of N₄, and leaves it partly filled, with N₂), which ranks 0.96 J/m² behind: valence offset +0.80 eV, conduction offset −0.84 eV, dipole −3.29 eV and work of separation 1.34 J/m², with a bare ionisation energy of 8.44 eV for Si₃N₄ and H–Si nearest across (its joined cell's furthest atom, of H, moved 1.96 Å; less sure, for a rearranged joined cell, a rearranged bare slab and the start of a reaction or of mixing)"], "bonding": "shortest distance across 1.47 Å (H–Si, the film's atom first); contacts within 1.17 times their covalent radii and 0.7 Å of both atoms' shortest: H–Si 2.3 per nm² at 1.47 Å, K–N 13.8 per nm² at 2.78–3.12 Å, K–Si 6.9 per nm² at 3.24–3.44 Å", "structure": {"cell_A": [[5.614, 0.0, 0.0], [0.0, 7.744, 0.0], [0.0, 0.0, 53.76]], "symbols": "Si Si N N N N N Si Si Si Si N N N N N N Si Si Si Si N N N N N Si Si Si Si N N N N N Si Si Si Si N N N N N N Si Si Si Si N N N N N Si Si Si Si N N N N N Si Si Si Si N N N N N N Si Si Si Si N N N N N Si Si K H K H K H K H K H K H K H K H K H K H K H K H K H K H K H K H K H K H K H K H", "substrate_atoms": 84, "positions_from_the_learned_potential_A": [[5.57, 0.75, 7.21], [2.64, 2.34, 7.84], [1.6, 1.05, 7.35], [4.28, 1.63, 7.68], [2.19, 3.83, 7.49], [0.08, 6.88, 7.7], [2.95, 6.31, 8.06], [1.68, 7.31, 8.31], [4.45, 6.42, 8.82], [4.41, 1.58, 9.5], [2.66, 4.72, 8.8], [4.35, 4.86, 9.5], [2.89, 2.3, 9.65], [1.59, 7.73, 9.98], [4.46, 7.7, 10.0], [0.17, 2.43, 9.99], [1.47, 4.97, 10.12], [5.58, 4.11, 10.43], [1.6, 1.61, 10.52], [1.62, 6.41, 11.07], [4.44, 7.4, 11.67], [0.22, 6.51, 12.09], [3.02, 6.5, 12.07], [5.3, 3.87, 12.16], [1.53, 1.69, 12.24], [4.34, 1.16, 12.54], [5.61, 2.3, 12.81], [5.61, 5.22, 13.2], [2.81, 1.35, 13.36], [2.81, 6.17, 13.75], [1.53, 5.03, 14.02], [4.34, 5.56, 14.32], [2.49, 7.74, 14.4], [0.22, 2.66, 14.5], [3.02, 2.63, 14.52], [1.64, 3.56, 14.93], [4.45, 2.56, 15.51], [4.45, 5.5, 16.05], [2.81, 0.22, 16.08], [4.34, 1.03, 16.33], [3.02, 6.32, 16.61], [1.64, 3.87, 16.63], [4.45, 3.87, 16.63], [0.22, 6.32, 16.65], [1.53, 1.03, 16.94], [5.61, 0.22, 17.18], [1.64, 5.5, 17.21], [1.64, 2.56, 17.75], [4.45, 3.56, 18.33], [0.22, 2.63, 18.74], [3.02, 2.66, 18.77], [5.3, 0.0, 18.87], [1.53, 5.56, 18.94], [4.34, 5.03, 19.25], [5.61, 6.17, 19.52], [5.61, 1.35, 19.9], [2.81, 5.22, 20.07], [2.81, 2.3, 20.45], [1.53, 1.16, 20.72], [4.35, 1.72, 21.03], [2.5, 3.88, 21.13], [0.22, 6.5, 21.21], [3.03, 6.5, 21.2], [1.64, 7.4, 21.59], [4.43, 6.42, 22.21], [4.42, 1.62, 22.75], [2.78, 4.11, 22.85], [4.28, 4.97, 23.19], [2.99, 2.43, 23.28], [1.65, 7.72, 23.26], [4.42, 7.74, 23.29], [0.1, 2.33, 23.62], [1.56, 4.86, 23.82], [5.49, 4.71, 24.49], [1.63, 1.59, 23.81], [1.65, 6.48, 24.42], [4.47, 7.33, 24.97], [0.14, 6.31, 25.24], [2.89, 6.84, 25.55], [5.16, 3.79, 25.87], [1.49, 1.6, 25.56], [4.35, 1.06, 25.91], [5.45, 2.25, 25.39], [2.7, 0.68, 26.31], [2.71, 0.6, 46.55], [5.51, 0.61, 46.42], [5.52, 6.41, 44.56], [2.7, 6.41, 44.64], [2.69, 0.6, 42.56], [5.51, 0.6, 42.51], [5.51, 2.53, 40.55], [2.71, 6.41, 40.55], [2.71, 0.6, 38.54], [5.51, 0.6, 38.54], [5.51, 6.41, 36.52], [2.71, 2.53, 36.52], [2.71, 0.6, 34.51], [5.51, 0.6, 34.51], [5.48, 6.48, 32.31], [2.63, 6.45, 32.46], [2.52, 0.61, 30.48], [5.29, 0.7, 30.66], [2.54, 4.35, 26.93], [2.46, 0.53, 27.76], [2.71, 4.47, 46.55], [5.51, 4.48, 46.42], [5.52, 2.54, 44.56], [2.7, 2.53, 44.64], [2.69, 4.47, 42.56], [5.51, 4.47, 42.51], [5.51, 6.41, 40.55], [2.71, 2.53, 40.55], [2.71, 4.47, 38.54], [5.51, 4.47, 38.54], [5.51, 2.53, 36.52], [2.71, 6.41, 36.52], [2.71, 4.47, 34.51], [5.51, 4.47, 34.51], [5.48, 2.55, 32.52], [2.65, 2.54, 32.56], [2.68, 4.45, 30.7], [5.42, 4.53, 30.39], [5.26, 2.46, 28.68], [2.47, 2.72, 28.91]], "relaxed_positions_A": [[5.57, 0.75, 7.21], [2.64, 2.34, 7.84], [1.6, 1.05, 7.35], [4.28, 1.63, 7.68], [2.19, 3.83, 7.49], [0.08, 6.88, 7.7], [2.95, 6.31, 8.06], [1.68, 7.31, 8.31], [4.45, 6.42, 8.82], [4.41, 1.58, 9.5], [2.66, 4.72, 8.8], [4.35, 4.86, 9.5], [2.89, 2.3, 9.65], [1.59, 7.73, 9.98], [4.46, 7.7, 10.0], [0.17, 2.43, 9.99], [1.47, 4.97, 10.12], [5.58, 4.11, 10.43], [1.6, 1.61, 10.52], [1.62, 6.41, 11.07], [4.44, 7.4, 11.67], [0.22, 6.51, 12.09], [3.02, 6.5, 12.07], [5.3, 3.87, 12.16], [1.53, 1.69, 12.24], [4.34, 1.16, 12.54], [5.61, 2.3, 12.81], [5.61, 5.22, 13.2], [2.81, 1.35, 13.36], [2.81, 6.17, 13.75], [1.53, 5.03, 14.02], [4.34, 5.56, 14.32], [2.49, 7.74, 14.4], [0.22, 2.66, 14.5], [3.02, 2.63, 14.52], [1.64, 3.56, 14.93], [4.45, 2.56, 15.51], [4.45, 5.5, 16.05], [2.81, 0.22, 16.08], [4.34, 1.03, 16.33], [3.02, 6.32, 16.61], [1.64, 3.87, 16.63], [4.45, 3.87, 16.63], [0.22, 6.32, 16.65], [1.53, 1.03, 16.94], [5.61, 0.22, 17.18], [1.64, 5.5, 17.21], [1.64, 2.56, 17.75], [4.45, 3.56, 18.33], [0.22, 2.63, 18.74], [3.02, 2.66, 18.77], [5.3, 0.0, 18.87], [1.53, 5.56, 18.94], [4.34, 5.03, 19.25], [5.61, 6.17, 19.52], [5.61, 1.35, 19.9], [2.81, 5.22, 20.07], [2.81, 2.3, 20.45], [1.53, 1.16, 20.72], [4.36, 1.72, 21.03], [2.51, 3.88, 21.13], [0.21, 6.5, 21.2], [3.03, 6.5, 21.19], [1.64, 7.4, 21.6], [4.43, 6.41, 22.22], [4.43, 1.62, 22.76], [2.79, 4.1, 22.85], [4.29, 4.96, 23.18], [3.0, 2.44, 23.3], [1.66, 7.71, 23.26], [4.39, 7.73, 23.29], [0.11, 2.3, 23.64], [1.56, 4.86, 23.81], [5.5, 4.69, 24.46], [1.65, 1.57, 23.84], [1.64, 6.47, 24.45], [4.43, 7.33, 24.97], [0.12, 6.3, 25.2], [2.88, 6.82, 25.57], [5.16, 3.78, 25.85], [1.51, 1.58, 25.6], [4.36, 1.03, 25.95], [5.47, 2.22, 25.43], [2.7, 0.64, 26.38], [2.61, 0.69, 46.65], [5.42, 0.71, 46.52], [5.43, 6.51, 44.65], [2.61, 6.5, 44.74], [2.6, 0.7, 42.66], [5.41, 0.7, 42.61], [5.42, 2.63, 40.65], [2.61, 6.5, 40.65], [2.61, 0.7, 38.63], [5.42, 0.7, 38.63], [5.42, 6.5, 36.62], [2.61, 2.63, 36.62], [2.61, 0.7, 34.61], [5.42, 0.7, 34.61], [5.41, 6.53, 32.51], [2.6, 6.55, 32.56], [2.58, 0.78, 30.58], [5.39, 0.78, 30.62], [2.53, 4.24, 26.62], [2.44, 0.47, 27.83], [2.61, 4.57, 46.65], [5.42, 4.58, 46.52], [5.43, 2.64, 44.65], [2.61, 2.63, 44.74], [2.6, 4.57, 42.66], [5.41, 4.57, 42.61], [5.42, 6.5, 40.65], [2.61, 2.63, 40.65], [2.61, 4.57, 38.63], [5.42, 4.57, 38.63], [5.42, 2.63, 36.62], [2.61, 6.5, 36.62], [2.61, 4.57, 34.61], [5.42, 4.57, 34.61], [5.41, 2.62, 32.65], [2.61, 2.62, 32.63], [2.61, 4.57, 30.75], [5.41, 4.51, 30.68], [5.36, 2.68, 28.69], [2.58, 2.87, 28.8]], "largest_force_eV_per_A": 0.029}, "notes_on_the_results": {"warnings": ["Alone, the slab of Si₃N₄ has states deep in its gap, as a face that isn't fully reconstructed does. Its bare levels, the dipole and the work may therefore be far from a real surface's, and so may the line-up where the crystals hardly bond.", "The joined cell has rearranged, moving an atom of K in KH by 4.0 Å, and another search could end elsewhere.", "The crystals have begun to react or mix, and the values include that. These atoms have lost at least half of their shortest bonds to their own crystal, and are bonded to the other: 1 K of KH (from H to N) and 1 H of KH (from K to Si)."]}, "run_times": ["structure search with the learned potential PET-MAD and D3 (124 atoms): 597 s on 16 vCPUs (AMD EPYC).", "r²SCAN+rVV10 potentials and edges of a bulk crystal in our DFT code, 2 runs (2 to 28 atoms): 6 to 8 s each on 16 vCPUs (AMD EPYC, Intel Xeon).", "HSE06 band edges of a bulk crystal in our DFT code, 2 runs (2 to 28 atoms): 4 to 12 s each on 16 vCPUs (AMD EPYC).", "r²SCAN+rVV10 relaxation of a slab in our DFT code, 5 runs (40 to 124 atoms): 26 to 157 s each on 16 vCPUs (AMD EPYC).", "r²SCAN+rVV10 single point of a slab in our DFT code, 5 runs (40 to 124 atoms): 19 to 94 s each on 16 vCPUs (AMD EPYC)."]}